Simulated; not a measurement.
{"reaction": "Al(C2H5)3 + CH3C(O)OH → Al(CH3C(O)O)(C2H5)2 + C2H6", "what": "Protolysis in the gas: the CH3C(O)O of CH3C(O)OH takes the place of C2H5 on Al, and that leaves with its H.", "abbreviations": {"CH3C(O)O": "acetate"}, "about": "One reaction of two uncharged molecules in the gas. The first is a precursor for atomic layer or chemical vapour deposition, a fragment of one or the product of its earlier exchanges, and the other a co-reactant, etchant, by-product or radical that it may meet. Such reactions run where doses overlap, and are only analogues of those on a surface. The reaction was listed by rule, so the same pair may react faster in another way, and its molecules may never have been made. Each is taken as a monomer, though some, such as BH3 and many of Al's, dimerise. Formulas show which atoms are joined, and no multiple bonds.", "method": {"program": "PySCF 2.15.1, in Gaussian basis sets with density fitting. Elements beyond Kr have scalar-relativistic core potentials, and lighter ones no relativity.", "search": "The learned potential OrbMol-v2 searched each molecule's shapes, conformers and spins. It sought the path from random guesses with the bonds half made, and by drawing the free molecules together, and followed each saddle down on both sides. Isomers of one complex are taken to interconvert freely.", "structures": "The lowest few forms of each molecule and the lowest path's saddles were relaxed in ωB97X-D3(BJ), in def2-TZVP with def2-SVP on C and H. So were that path's intermediates, and the reactants' complex and the deepest one where the potential binds them by over 34 kJ/mol, in one whole spin. That functional also gave the harmonic vibrations (by finite differences), the dipoles, the Mayer bond orders and the Hirshfeld charges, whose free atoms are spherical, spin-restricted Hartree–Fock ones.", "energies": "Single points on those structures in def2-TZVPD, with no counterpoise correction. ωB97M-V is the main method, and each molecule has the spin that is lowest in it. Open shells are unrestricted, and so is a singlet saddle, pair's complex or molecule with a partly filled d shell, where ωB97X-D3(BJ) finds that lower. Those states were tested for stability only in that functional, from which the others start. The d⁰ molecules of Cr, Ru and Os were tested too, unless a doubt says otherwise, but are taken as open shells only where all four functionals prefer that by 8 kJ/mol or more, since exact exchange favours it. Other singlet molecules are restricted and untested. r²SCAN has no exact exchange, and usually puts barriers too low. Spin–orbit coupling is left out, but for the levels of free O, OH and halogen atoms, which are from separate first-order PBE0 runs in our DFT code.", "CCSD(T)": "On restricted Hartree–Fock orbitals with a frozen core, in def2-TZVPP, plus MP2's change on going to def2-QZVPP. It isn't extrapolated to a complete basis. Transition metals' outer s and p shells, and the d shells of Ga to Br and In to I, are correlated in these valence bases with no counterpoise correction, which overbinds their saddles and complexes (by up to 26 kJ/mol, or 39%, in a few tests in MP2).", "thermal_terms": "Ideal gases at 1 bar, of rigid rotors with unscaled harmonic vibrations, each in one conformer. The entropy of modes under about 100 cm⁻¹ is damped by Grimme's formula. All the methods share these terms.", "rates": "Transition-state theory from the free reactants over each saddle, with Eckart's tunnelling. That is in series with their meeting, as hard spheres 5 Å across, and with the products' parting, by detailed balance with such a meeting (or for a single product, with its falling apart at kT/h). They're forward rates, in the limit of high pressure, with any complex in a steady state. An error of 10 kJ/mol changes one eightfold at 300 °C. The shared entropies' error can be tenfold too, and isn't in the spread."}, "known_errors": ["Against measurements on small molecules, ωB97M-V missed three of our five marks. Its reaction enthalpies are off by 7 kJ/mol on average (8%) in 27 cases with no transition metal, which passed, and by 20 (24%) in 14 with one, which missed. Its 16 rates of abstraction are off threefold on average, which passed. Its 12 other rates are off twentyfold, and their changes between like cases by 106%, which missed. The worst are its only two of transition metals: Ti(NMe2)4 with NH3 is ten million times too slow, for no known reason, and Fe(CO)4 with H2, which changes spin, 20,000 times too fast. Its 20 activation energies are off by 7 kJ/mol (42%), which missed. In that order CCSD(T), which lacks that Ti case, is off by 6%, 16%, elevenfold, eightfold and 21%. Four more cases have no calculated rate. Nearly all the rates are of silanes and germanes, and none is of Mo, W, Ru, Rh or Ir, nor of an exchange between centres, a silylation, an addition to an oxo or a transfer of O.", "In 47 random cases with a rate, most of them small, a separate search from other random starts gave one over ten times higher in 1 (2%), by 300,000 times, and over ten times lower in 2.", "DFT refines only the potential's lowest saddle for a stage, unless that fails. "], "molecules": {"Al(C2H5)3": {"spin": "singlet", "reacting_bonds": ["Al–C 1.96 Å, order 1.03"], "charges_e": ["Al +0.57"], "dipole_D": 0.0, "symmetry_number": 3}, "CH3C(O)OH": {"spin": "singlet", "reacting_bonds": ["H–O 0.97 Å, order 0.95"], "dipole_D": 1.77, "symmetry_number": 1}, "Al(CH3C(O)O)(C2H5)2": {"spin": "singlet", "reacting_bonds": ["Al–O 1.92 Å, order 0.61; summed over that group's 2 donor atoms, 1.22"], "charges_e": ["Al +0.54"], "dipole_D": 2.07, "symmetry_number": 2}, "C2H6": {"spin": "singlet", "reacting_bonds": ["H–C 1.10 Å, order 0.98"], "dipole_D": 0.0, "symmetry_number": 6}}, "reaction_enthalpy_at_298_K_kJ_mol": {"ωB97M-V": -232.5, "PW6B95-D3(BJ)": -236.0, "PBE0-D3(BJ)": -225.7, "r²SCAN-D4": -238.0, "CCSD(T)": -235.0, "range": "12.3 kJ/mol, 5% of their mean size", "signs": "agree"}, "of_which_zero_point_kJ_mol": 4.2, "reaction_entropy_at_298_K_J_mol_K": -40.5, "ωB97M-V_reaction_free_energy_at_1_bar_kJ_mol": {"100 °C": -217.5, "200 °C": -213.7, "300 °C": -209.7, "400 °C": -205.8}, "paths": [{"whole_spin": "singlet", "tries": 104, "path": "The lowest found. A lower one may exist.", "stages": [{"saddle_between": "the reactants' complex and the products' complex, by descents on the potential, whose saddle is like this one", "imaginary_mode_cm-1": "852i", "enthalpy_over_the_free_reactants_at_298_K_kJ_mol": {"ωB97M-V": -90.6, "PW6B95-D3(BJ)": -89.6, "PBE0-D3(BJ)": -98.1, "r²SCAN-D4": -108.8, "range": "19.2 kJ/mol, 20% of their mean size", "signs": "agree"}, "of_which_zero_point_kJ_mol": -1.2, "entropy_at_298_K_J_mol_K": -191.8, "parting": ["Al–C 2.10 Å, order 0.69", "H–O 1.16 Å, order 0.57"], "forming": ["Al–O 1.89 Å, order 0.63", "H–C 1.50 Å, order 0.33"], "charge_on_the_first_reactants_atoms_e": -0.08, "structure_Å": "Al 0.00 0.00 0.00; C 1.68 0.33 0.96; H 1.73 1.41 1.19; H 1.69 -0.18 1.94; C 2.93 -0.07 0.15; H 3.87 0.18 0.66; H 2.95 0.44 -0.83; H 2.95 -1.15 -0.05; C -0.52 1.00 -1.61; H 0.24 0.82 -2.40; H -0.45 2.08 -1.40; C -1.92 0.65 -2.14; H -2.70 0.87 -1.40; H -2.19 1.22 -3.05; H -2.01 -0.42 -2.39; C -0.06 -2.05 -0.45; H -0.71 -2.58 -1.17; H 0.76 -1.72 -1.12; C 0.49 -3.02 0.60; H 1.00 -3.89 0.15; H 1.22 -2.52 1.26; H -0.32 -3.40 1.24; C -3.56 -0.13 2.16; H -3.22 -0.14 3.20; H -3.90 0.89 1.93; H -4.38 -0.85 2.02; C -2.40 -0.47 1.28; O -1.41 0.30 1.23; O -2.44 -1.55 0.60; H -1.41 -1.64 0.08"}], "lowest_complexes_found": [{"what": "the reactants' complex", "enthalpy_over_the_free_reactants_at_298_K_kJ_mol": {"ωB97M-V": -92.9, "PW6B95-D3(BJ)": -90.3, "PBE0-D3(BJ)": -92.5, "r²SCAN-D4": -98.6, "range": "8.3 kJ/mol, 9% of their mean size", "signs": "agree"}, "entropy_at_298_K_J_mol_K": -176.5, "parting": ["Al–C 2.02 Å, order 0.89", "H–O 0.99 Å, order 0.89"], "forming": ["Al–O 1.97 Å, order 0.48", "H–C 1.96 Å, order 0.10"], "charge_on_the_first_reactants_atoms_e": -0.24}]}], "rates": {"°C": [100, 200, 300, 400], "log10_rate_constant_cm3_per_molecule_and_s": {"ωB97M-V": [-9.5, -9.4, -9.4, -9.5], "PW6B95-D3(BJ)": [-9.5, -9.4, -9.4, -9.5], "PBE0-D3(BJ)": [-9.5, -9.4, -9.4, -9.4], "r²SCAN-D4": [-9.5, -9.4, -9.4, -9.3], "range": [0.0, 0.0, 0.0, 0.2]}, "ωB97M-V_log10_chance_per_collision": [0.0, 0.0, 0.0, -0.2], "ωB97M-V_limited_at_300_°C_by": "the reactants' meeting, so this is only a ceiling, and the need to line up can make the real rate far lower", "ωB97M-V_tunnelling_factor_at_the_highest_saddle": [1.0, 1.0, 1.0, 1.0]}, "doubts": ["Some of these results are doubtful; see the notes after them."], "notes_on_the_results": {"doubts": ["Its highest saddle lies below the free reactants in electronic energy, where transition-state theory overstates the rate. No barrier was sought on the way into the complex before it."]}, "run_times": ["search over shapes, conformers and spins, with the learned potential OrbMol-v2, 4 runs (8 to 22 atoms): 12 to 98 s each on 4 vCPUs (AMD EPYC).", "ωB97X-D3(BJ) relaxations and vibrations, and single points in four functionals, in PySCF, 2 runs (22 atoms): 856 to 1,927 s each on 8 vCPUs (AMD EPYC).", "ωB97X-D3(BJ) relaxations and vibrations, and single points in four functionals, in PySCF, 2 runs (8 atoms): 34 to 142 s each on 4 vCPUs (AMD EPYC).", "search for a reaction's path, with the learned potential OrbMol-v2 (30 atoms): 1,512 s on 16 vCPUs (AMD EPYC).", "ωB97X-D3(BJ) saddle search and vibrations, and single points in four functionals, in PySCF (30 atoms): 2,973 s on 16 vCPUs (AMD EPYC).", "ωB97X-D3(BJ) relaxation of a complex, its vibrations, and single points in four functionals, in PySCF (30 atoms): 2,223 s on 16 vCPUs (AMD EPYC).", "CCSD(T) in a triple-zeta basis, and MP2 in that and a quadruple-zeta one, in PySCF, 2 runs (22 atoms): 1,993 to 3,990 s each on 32 vCPUs (AMD EPYC).", "CCSD(T) in a triple-zeta basis, and MP2 in that and a quadruple-zeta one, in PySCF (8 atoms): 94 s on 8 vCPUs (AMD EPYC).", "CCSD(T) in a triple-zeta basis, and MP2 in that and a quadruple-zeta one, in PySCF (8 atoms): 32 s on 4 vCPUs (Intel Xeon)."]}